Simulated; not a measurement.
{"series": "incorporation of an adatom, as the dopant changes (its sublattice: cation sites; crystal: InP; face: (110); cover: none)", "what_changes": "the dopant", "about": "These values are gathered from the members' own records, and the series may have further members that aren't given here. A pair of members is compared in the methods that have both. The methods disagree on it if two put it in opposite orders, each by more than any stated margin, and it's otherwise too close to tell if one is within that margin. Signs are counted likewise. A percentage is null where the mean size is within the margin. Agreement between methods doesn't show that they're right.", "quantities": [{"quantity": "the incorporation energy, in eV", "methods_and_checks": ["Plane-wave PAW DFT on slabs in VASP 6.6.1, with no zero-point terms. A learned potential proposed the structures, r²SCAN+rVV10 converged them, and any other method is a single point on those. This sort of energy hasn't been checked against measurements. These checks, and any counts of repeated searches, are from calculations in our DFT code, another code. On our DFT code's structures for 81 cases, VASP's barriers and energies differed from that code's by a mean 0.016 eV in r²SCAN+rVV10 (1.4% of their mean size), by 0.009 eV or less in HSE06-D3(BJ) and RPBE (under 1%), and by 0.031 eV in rev-vdW-DF2 (3%). In the 38 quickest of 64 cases that were repeated whole, r²SCAN+rVV10's values differed by a median 0.013 eV (1%). But three of those searches ended with another path or site, and had values up to fourfold, or 1.5 eV, apart. RPBE has no dispersion term, so can put a state that dispersion binds, as it does a large adsorbed molecule, far too high. The methods' agreement is therefore also counted without it."], "members": [{"member": "Al", "r²SCAN+rVV10": -1.1, "HSE06-D3(BJ)": -1.1, "rev-vdW-DF2": -1.09, "RPBE": -1.13}, {"member": "Be", "r²SCAN+rVV10": -1.77, "HSE06-D3(BJ)": -1.81, "rev-vdW-DF2": -1.82, "RPBE": -1.85}, {"member": "Ga", "r²SCAN+rVV10": -0.63, "HSE06-D3(BJ)": -0.58, "rev-vdW-DF2": -0.58, "RPBE": -0.62}], "agreement": {"margin": 0.03, "all methods but RPBE": {"on_each_member's_sign": {"agree": 3, "disagree": 0}, "on_each_pair's_order": {"agree": 3, "disagree": 0}}, "all methods": {"on_each_member's_sign": {"agree": 3, "disagree": 0}, "on_each_pair's_order": {"agree": 3, "disagree": 0}}, "HSE06-D3(BJ) against r²SCAN+rVV10": {"on_each_member's_sign": {"agree": 3, "disagree": 0}, "on_each_pair's_order": {"agree": 3, "disagree": 0}, "mean_difference": 0.00333, "mean_absolute_difference_as_percent_of_the_mean_size": 2.6, "mean_absolute_difference_in_changes_between_members_as_percent_of_their_mean_size": 7.9}, "rev-vdW-DF2 against r²SCAN+rVV10": {"on_each_member's_sign": {"agree": 3, "disagree": 0}, "on_each_pair's_order": {"agree": 3, "disagree": 0}, "mean_difference": 0.00333, "mean_absolute_difference_as_percent_of_the_mean_size": 3.1, "mean_absolute_difference_in_changes_between_members_as_percent_of_their_mean_size": 8.8}, "RPBE against r²SCAN+rVV10": {"on_each_member's_sign": {"agree": 3, "disagree": 0}, "on_each_pair's_order": {"agree": 3, "disagree": 0}, "mean_difference": -0.0333, "mean_absolute_difference_as_percent_of_the_mean_size": 3.4, "mean_absolute_difference_in_changes_between_members_as_percent_of_their_mean_size": 7.9}}}]}